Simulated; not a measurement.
{"material": "Pmc2₁ ScAlN₂(010) [wurtzite (10-10)] on P4/mmm K₂PdCl₄(111)", "family": "junctions of semiconductors and insulators", "design": {"substrate": "K2PdCl4", "film": "ScAlN2", "fit": 1}, "method": "One abrupt interface between two stoichiometric slabs in vacuum, at 0 K, with the film strained to the substrate. Indices are on the axes of each space group's standard setting. Each crystal was relaxed beforehand in r²SCAN+rVV10 in VASP. The learned potential PET-MAD ranked its faces and endings, and with D3 chose the arrangement, and but for magnetic metals and some other magnets set the film's thinning and inner displacements and each slab's far face, which DFT holds as they are. r²SCAN+rVV10 in our DFT code (PAW, 480 eV, dipole correction) relaxed up to 6 Å on each side of the interface, and the same atoms of each slab alone, for up to three pairs of endings. The values are those of the pair with the highest work of separation less the cost of its two cuts, which is the potential's less what the bare slabs gain in DFT. Band edges are those of the unstrained bulk crystals in HSE06, plus any spin–orbit shift from r²SCAN in VASP, lined up by the atoms' potentials in each slab's middle, and followed to the interface along any field there.", "check_against_measurements": {"summary": "The valence offsets were compared with published measurements on 103 pairs, whatever face was measured, and the conduction offsets on 40, many of them derived from measured gaps. They were 0.91 and 0.93 eV off (root mean square). Half of the valence offsets were within 0.38 eV, but 19 missed by over 1 eV, and the worst by 3.9 eV. Sorted afterwards, those with a face that is said to be made neutral by a partly filled plane, or with a warning of a field, did no better than predicting no change, and those with a gap of over 6 eV were about 1.2 eV off. The work and the dipole are unchecked. About a fifth of the library was added after this comparison: most of its magnets, ordered alloys and semimetals, every crystal of over 24 atoms, and those with Pr, Nd or a noble gas.", "properties": {"valence offset": {"bar": "missed, with a mean error in a change of 0.92 eV, against a bar of 0.35 and 1.76 for predicting no change", "least_change_taken_as_resolved": "0.95 eV"}, "conduction offset": {"bar": "missed, with a mean error in a change of 0.70 eV, against a bar of 0.35 and 1.42 for predicting no change", "least_change_taken_as_resolved": "0.95 eV"}}}, "warnings": ["Under this face, ScAlN₂'s ordered cell has planes with unlike shares of Sc and Al, where a random alloy's are alike. So its bare levels and the values belong to this ordering and ending, and needn't be the alloy's.", "ScAlN₂ is a small ordered cell, which stands for a crystal whose mixed atoms are usually disordered. Its gap and band edges may differ from a random one's by a few tenths of an eV.", "Nothing tests how far the two crystals would react in time, or whether this interface could be grown. Other faces, endings or oxygen contents can give very different values."], "caution": "Some of these results are doubtful; see the notes after them.", "substrate": {"formula": "K2PdCl4", "space_group": "P4/mmm", "lattice_lengths_A": [7.004, 7.004, 4.011], "face": "(111)", "cells_in_the_ending": 1, "outer_planes_before_relaxing": "Cl, K₂PdCl₂ at 1.5 Å, Cl₂ at 3.0 Å (the cut goes through a plane of Cl₂, and leaves it partly filled, with Cl)", "on_the_relaxed_bare_face": "each element's outermost atom lies at a depth of 0.0 Å for Cl, 1.4 Å for Pd and 1.5 Å for K", "hse06_gap_eV": 3.05, "r2scan_rvv10_gap_without_spin_orbit_coupling_eV": 1.65, "spin_orbit_coupling_included": true, "bare_ionisation_energy_eV": 7.3, "bare_electron_affinity_eV": 4.25}, "film": {"formula": "ScAlN2", "space_group": "Pmc2_1", "lattice_lengths_A": [3.322, 5.916, 4.934], "face": "(010)", "cells_in_the_ending": 1, "outer_planes_before_relaxing": "ScN, AlN at 1.0 Å, AlN at 2.8 Å", "on_the_relaxed_bare_face": "each element's outermost atom lies at a depth of 0.0 Å for Sc, 0.0 Å for N and 0.9 Å for Al", "note": "The lattice lengths are the unstrained crystal's, and the bare levels the strained film's.", "hse06_gap_eV": 4.21, "r2scan_rvv10_gap_without_spin_orbit_coupling_eV": 3.37, "spin_orbit_coupling_included": false, "bare_ionisation_energy_eV": 4.38, "bare_electron_affinity_eV": 0.17}, "fit": "4 cells of ScAlN₂(010) on 1 of K₂PdCl₄(111), with [201] along [01-1], in 63.1 Å² and 170 atoms; the film is strained by +0.4% and −4.1% in the plane and +1.7% along its normal", "values": {"valence_offset_eV": 1.96, "conduction_offset_eV": 3.12, "work_of_separation_J_per_m2": 1.42, "shortest_distance_across_A": 2.02, "interface_dipole_eV": -0.95, "alignment": "staggered (type II), with the lower conduction edge in K₂PdCl₄ and the higher valence edge in ScAlN₂"}, "standard_errors": {}, "definitions": {"valence_offset_eV": "The film's valence edge less the substrate's.", "conduction_offset_eV": "The film's conduction edge less the substrate's.", "work_of_separation_J_per_m2": "The energy to part the interface into two relaxed slabs, with the film still strained.", "shortest_distance_across_A": "The shortest distance between an atom of the substrate and one of the film.", "interface_dipole_eV": "How far joining raises the film's levels against the substrate's, from where a common vacuum level puts them."}, "search": ["the learned potential PET-MAD, with D3's dispersion, relaxed 32 placings, and has a work of separation of 1.61 J/m² for this one", "K₂PdCl₄ ends, before relaxing and in one cell of its face, in Cl, K₂PdCl₂ at 1.5 Å, Cl₂ at 3.0 Å (the cut goes through a plane of Cl₂, and leaves it partly filled, with Cl)", "ScAlN₂ ends, before relaxing and in one cell of its face, in ScN, AlN at 1.0 Å, AlN at 2.8 Å", "ScAlN₂'s indices are on its ordered cell's axes, and its (010) is the (10-10) face of its parent wurtzite"], "other_endings": [], "bonding": "shortest distance across 2.02 Å (N–Pd, the film's atom first); contacts within 1.17 times their covalent radii and 0.7 Å of both atoms' shortest: N–Pd 1.6 per nm² at 2.02 Å, Sc–Cl 9.5 per nm² at 2.57–2.99 Å, N–K 1.6 per nm² at 2.74 Å", "structure": {"cell_A": [[8.071, 0.0, 0.0], [-1.993, 7.821, 0.0], [0.0, 0.0, 56.0]], "symbols": "Cl K K Pd Cl Cl Cl Cl K K Pd Cl Cl Cl Cl K K Pd Cl Cl Cl Cl K K Pd Cl Cl Cl Cl K K Pd Cl Cl Cl Cl K K Pd Cl Cl Cl Sc N Al N N Al N Sc Sc N Al N N Al N Sc Sc N Al N N Al N Sc Sc N Al N N Al N Sc Sc N Al N N Al N Sc Sc N Al N N Al N Sc Sc N Al N N Al N Sc Sc N Al N N Al N Sc Sc N Al N N Al N Sc Sc N Al N N Al N Sc Sc N Al N N Al N Sc Sc N Al N N Al N Sc Sc N Al N N Al N Sc Sc N Al N N Al N Sc Sc N Al N N Al N Sc Sc N Al N N Al N Sc", "substrate_atoms": 42, "positions_from_the_learned_potential_A": [[6.5, 1.22, 7.23], [4.03, 0.14, 8.69], [6.93, 3.88, 8.69], [7.95, 0.09, 8.63], [1.33, 1.9, 8.61], [4.55, 6.06, 8.62], [-0.6, 6.74, 9.96], [4.53, 2.75, 10.36], [1.92, 1.6, 11.76], [5.0, 5.56, 11.77], [5.97, 1.63, 11.79], [-0.67, 3.46, 11.79], [2.56, 7.62, 11.79], [7.4, 0.52, 13.24], [2.57, 4.28, 13.44], [-0.05, 3.17, 14.9], [2.99, 7.09, 14.9], [3.99, 3.17, 14.9], [5.41, 5.0, 14.9], [2.57, 1.35, 14.9], [5.41, 2.07, 16.36], [0.57, 5.83, 16.56], [6.03, 4.72, 18.02], [2.99, 0.81, 18.02], [1.99, 4.72, 18.02], [3.41, 6.55, 18.02], [0.57, 2.9, 18.02], [3.41, 3.62, 19.47], [-1.42, 7.38, 19.68], [3.95, 6.44, 21.08], [0.85, 2.44, 21.0], [0.02, 6.25, 21.09], [3.33, 0.35, 21.22], [6.57, 4.5, 21.21], [1.52, 5.08, 22.5], [6.78, 1.09, 22.59], [-0.42, 6.66, 24.25], [4.29, 2.92, 22.96], [6.89, 1.14, 24.97], [1.11, 1.92, 24.73], [4.55, 0.36, 24.87], [4.82, 5.52, 24.66], [-0.8, 6.63, 48.77], [2.99, 1.11, 48.75], [1.46, 1.74, 47.85], [0.28, 0.22, 47.69], [1.79, 2.17, 46.04], [2.93, 3.64, 45.91], [-0.58, 6.91, 44.95], [2.73, 0.78, 44.91], [-0.78, 6.64, 42.84], [2.93, 1.04, 42.79], [1.42, 1.69, 41.82], [0.27, 0.21, 41.69], [1.79, 2.16, 40.06], [2.94, 3.64, 39.92], [-0.58, 6.9, 38.95], [2.73, 0.77, 38.9], [-0.78, 6.64, 36.83], [2.93, 1.04, 36.78], [1.42, 1.69, 35.81], [0.27, 0.21, 35.67], [1.79, 2.16, 34.04], [2.94, 3.64, 33.91], [-0.58, 6.9, 32.94], [2.73, 0.77, 32.89], [-0.83, 6.67, 30.82], [2.89, 1.06, 30.79], [1.37, 1.69, 29.83], [0.21, 0.21, 29.65], [1.78, 2.2, 28.11], [2.94, 3.69, 27.97], [-0.48, 7.1, 26.98], [2.8, 0.91, 26.9], [1.72, 4.67, 48.77], [3.51, 6.97, 48.75], [1.98, 7.6, 47.85], [0.8, 6.09, 47.69], [4.3, 0.21, 46.04], [5.45, 1.69, 45.91], [1.93, 4.95, 44.95], [3.25, 6.64, 44.91], [1.74, 4.69, 42.84], [3.46, 6.9, 42.79], [1.95, 7.55, 41.82], [0.8, 6.07, 41.69], [4.31, 0.21, 40.06], [5.46, 1.68, 39.92], [1.94, 4.95, 38.95], [3.25, 6.64, 38.9], [1.74, 4.69, 36.83], [3.46, 6.9, 36.78], [1.95, 7.55, 35.81], [0.8, 6.07, 35.67], [4.31, 0.21, 34.04], [5.46, 1.68, 33.91], [1.94, 4.95, 32.94], [3.25, 6.64, 32.89], [1.69, 4.7, 30.83], [3.43, 6.94, 30.79], [1.92, 7.57, 29.8], [0.75, 6.1, 29.72], [4.32, 0.16, 28.04], [5.45, 1.69, 27.91], [1.84, 4.91, 27.03], [3.11, 6.51, 26.82], [6.75, 0.76, 48.77], [0.47, 3.06, 48.75], [7.01, 3.69, 47.85], [5.83, 2.18, 47.69], [-0.73, 4.12, 46.04], [0.42, 5.6, 45.91], [6.97, 1.04, 44.95], [0.21, 2.73, 44.91], [6.77, 0.77, 42.84], [0.42, 2.99, 42.79], [6.98, 3.64, 41.82], [5.83, 2.16, 41.69], [-0.73, 4.12, 40.06], [0.42, 5.6, 39.92], [6.97, 1.04, 38.95], [0.21, 2.73, 38.9], [6.77, 0.77, 36.83], [0.42, 2.99, 36.78], [6.98, 3.64, 35.81], [5.83, 2.16, 35.67], [-0.73, 4.12, 34.04], [0.42, 5.6, 33.91], [6.97, 1.04, 32.94], [0.21, 2.73, 32.89], [6.74, 0.81, 30.82], [0.36, 3.01, 30.78], [6.93, 3.68, 29.79], [5.8, 2.19, 29.68], [-0.81, 4.22, 28.03], [0.36, 5.73, 27.91], [7.06, 1.24, 26.99], [0.38, 3.0, 26.96], [4.23, 2.72, 48.77], [6.02, 5.02, 48.75], [4.49, 5.65, 47.85], [3.32, 4.13, 47.69], [4.83, 6.08, 46.04], [5.97, 7.56, 45.91], [4.45, 3.0, 44.95], [5.77, 4.69, 44.91], [4.25, 2.73, 42.84], [5.97, 4.95, 42.79], [4.46, 5.6, 41.82], [3.31, 4.12, 41.69], [4.83, 6.07, 40.06], [5.98, 7.55, 39.92], [4.45, 2.99, 38.95], [5.77, 4.68, 38.9], [4.25, 2.73, 36.83], [5.97, 4.95, 36.78], [4.46, 5.6, 35.81], [3.31, 4.12, 35.67], [4.83, 6.07, 34.04], [5.98, 7.55, 33.91], [4.45, 2.99, 32.94], [5.77, 4.68, 32.89], [4.22, 2.76, 30.82], [5.94, 4.98, 30.78], [4.44, 5.66, 29.78], [3.3, 4.18, 29.73], [4.77, 6.1, 27.97], [6.01, 7.6, 27.82], [4.39, 2.97, 27.06], [5.6, 4.58, 26.89]], "relaxed_positions_A": [[6.5, 1.22, 7.23], [4.03, 0.14, 8.69], [6.93, 3.88, 8.69], [7.95, 0.09, 8.63], [1.33, 1.9, 8.61], [4.55, 6.06, 8.62], [-0.6, 6.74, 9.96], [4.53, 2.75, 10.36], [1.92, 1.6, 11.76], [5.0, 5.56, 11.77], [5.97, 1.63, 11.79], [-0.67, 3.46, 11.79], [2.56, 7.62, 11.79], [7.4, 0.52, 13.24], [2.57, 4.28, 13.44], [-0.05, 3.17, 14.9], [2.99, 7.09, 14.9], [3.99, 3.17, 14.9], [5.41, 5.0, 14.9], [2.57, 1.35, 14.9], [5.41, 2.07, 16.36], [0.57, 5.83, 16.56], [6.03, 4.72, 18.02], [2.99, 0.81, 18.02], [1.99, 4.72, 18.02], [3.41, 6.55, 18.02], [0.57, 2.9, 18.02], [3.41, 3.62, 19.47], [-1.42, 7.38, 19.68], [3.98, 6.41, 21.14], [0.85, 2.4, 21.04], [0.03, 6.24, 21.07], [3.35, 0.34, 21.19], [6.59, 4.47, 21.15], [1.53, 5.06, 22.46], [6.74, 1.1, 22.57], [-0.37, 6.63, 24.26], [4.28, 2.91, 23.19], [6.88, 1.12, 24.98], [1.09, 1.89, 24.7], [4.56, 0.32, 24.87], [4.87, 5.55, 24.62], [-0.79, 6.63, 48.77], [3.0, 1.11, 48.75], [1.47, 1.74, 47.85], [0.29, 0.22, 47.69], [1.8, 2.17, 46.04], [2.95, 3.64, 45.91], [-0.57, 6.91, 44.95], [2.74, 0.78, 44.91], [-0.77, 6.64, 42.84], [2.94, 1.04, 42.79], [1.43, 1.69, 41.82], [0.28, 0.21, 41.69], [1.8, 2.16, 40.06], [2.95, 3.64, 39.92], [-0.57, 6.9, 38.95], [2.74, 0.77, 38.9], [-0.77, 6.64, 36.83], [2.94, 1.04, 36.78], [1.43, 1.69, 35.81], [0.28, 0.21, 35.67], [1.8, 2.16, 34.04], [2.95, 3.64, 33.91], [-0.57, 6.9, 32.94], [2.74, 0.77, 32.89], [-0.82, 6.67, 30.83], [2.91, 1.07, 30.78], [1.38, 1.69, 29.83], [0.22, 0.22, 29.65], [1.78, 2.19, 28.1], [2.94, 3.68, 27.96], [-0.49, 7.07, 26.97], [2.79, 0.88, 26.91], [1.73, 4.67, 48.77], [3.52, 6.97, 48.75], [1.99, 7.6, 47.85], [0.81, 6.09, 47.69], [4.32, 0.21, 46.04], [5.46, 1.69, 45.91], [1.94, 4.95, 44.95], [3.26, 6.64, 44.91], [1.75, 4.69, 42.84], [3.47, 6.9, 42.79], [1.96, 7.55, 41.82], [0.81, 6.07, 41.69], [4.32, 0.21, 40.06], [5.47, 1.68, 39.92], [1.95, 4.95, 38.95], [3.26, 6.64, 38.9], [1.75, 4.69, 36.83], [3.47, 6.9, 36.78], [1.96, 7.55, 35.81], [0.81, 6.07, 35.67], [4.32, 0.21, 34.04], [5.47, 1.68, 33.91], [1.95, 4.95, 32.94], [3.26, 6.64, 32.89], [1.7, 4.71, 30.83], [3.44, 6.95, 30.78], [1.92, 7.57, 29.81], [0.75, 6.1, 29.71], [4.32, 0.17, 28.03], [5.44, 1.7, 27.91], [1.84, 4.91, 27.03], [3.11, 6.51, 26.84], [6.76, 0.76, 48.77], [0.48, 3.06, 48.75], [7.02, 3.69, 47.85], [5.84, 2.18, 47.69], [-0.72, 4.12, 46.04], [0.43, 5.6, 45.91], [6.98, 1.04, 44.95], [0.22, 2.73, 44.91], [6.78, 0.77, 42.84], [0.43, 2.99, 42.79], [6.99, 3.64, 41.82], [5.84, 2.16, 41.69], [-0.71, 4.12, 40.06], [0.44, 5.6, 39.92], [6.98, 1.04, 38.95], [0.23, 2.73, 38.9], [6.78, 0.77, 36.83], [0.43, 2.99, 36.78], [6.99, 3.64, 35.81], [5.84, 2.16, 35.67], [-0.71, 4.12, 34.04], [0.44, 5.6, 33.91], [6.98, 1.04, 32.94], [0.23, 2.73, 32.89], [6.74, 0.81, 30.82], [0.38, 3.02, 30.77], [6.94, 3.68, 29.79], [5.8, 2.19, 29.67], [-0.8, 4.2, 28.02], [0.36, 5.71, 27.92], [7.06, 1.23, 26.99], [0.39, 3.0, 26.94], [4.25, 2.72, 48.77], [6.04, 5.02, 48.75], [4.51, 5.65, 47.85], [3.33, 4.13, 47.69], [4.84, 6.08, 46.04], [5.98, 7.56, 45.91], [4.46, 3.0, 44.95], [5.78, 4.69, 44.91], [4.26, 2.73, 42.84], [5.98, 4.95, 42.79], [4.47, 5.6, 41.82], [3.32, 4.12, 41.69], [4.84, 6.07, 40.06], [5.99, 7.55, 39.92], [4.46, 2.99, 38.95], [5.78, 4.68, 38.9], [4.26, 2.73, 36.83], [5.98, 4.95, 36.78], [4.47, 5.6, 35.81], [3.32, 4.12, 35.67], [4.84, 6.07, 34.04], [5.99, 7.55, 33.91], [4.46, 2.99, 32.94], [5.78, 4.68, 32.89], [4.23, 2.76, 30.83], [5.95, 4.99, 30.77], [4.44, 5.65, 29.79], [3.3, 4.17, 29.72], [4.77, 6.1, 27.97], [6.01, 7.59, 27.84], [4.41, 2.99, 27.03], [5.62, 4.61, 26.89]], "largest_force_eV_per_A": 0.041}, "notes_on_the_results": {"warnings": ["K₂PdCl₄'s bare levels, and so the dipole, are those of its partly filled plane, and may be far from a real surface's. So may the line-up, where the crystals hardly bond.", "The joined cell has rearranged, moving an atom of K in K₂PdCl₄ by 3.2 Å, and another search could end elsewhere.", "The crystals have begun to react or mix, and the values include that. These atoms have lost at least half of their shortest bonds to their own crystal, and are bonded to the other: 1 Cl of K₂PdCl₄ (from Pd to Sc)."]}, "run_times": ["structure search with the learned potential PET-MAD and D3 (170 atoms): 343 s on 16 vCPUs (AMD EPYC).", "r²SCAN+rVV10 potentials and edges of a bulk crystal in our DFT code, 2 runs (7 to 8 atoms): 4 to 6 s each on 16 vCPUs (AMD EPYC, Intel Xeon).", "HSE06 band edges of a bulk crystal in our DFT code, 2 runs (7 to 8 atoms): 5 to 6 s each on 16 vCPUs (AMD EPYC).", "r²SCAN+rVV10 relaxation of a slab in our DFT code, 3 runs (42 to 170 atoms): 24 to 410 s each on 16 vCPUs (Intel Xeon).", "r²SCAN+rVV10 single point of a slab in our DFT code, 3 runs (42 to 170 atoms): 37 to 499 s each on 16 vCPUs (AMD EPYC, Intel Xeon)."]}